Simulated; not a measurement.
{"series": "Adsorption of water and the alcohols, ROH, on bare amorphous InGaZnO₄", "what_changes": "the group R", "about": "These values are gathered from the members' own records, and the series may have further members that aren't given here. A pair of members is compared in the methods that have both. The methods disagree on it if two put it in opposite orders, each by more than any stated margin, and it's otherwise too close to tell if one is within that margin. Signs are counted likewise. A percentage is null where the mean size is within the margin. Agreement between methods doesn't show that they're right.", "quantities": [{"quantity": "adsorption energy, in eV", "methods_and_checks": ["Plane-wave PAW DFT, with one adsorbate in a periodic slab's cell. A learned potential proposed the poses, r²SCAN+rVV10 relaxed the best, and the other functionals took its lowest structure, which they relaxed again on metals and left as it was elsewhere, so another form may be lower in them. Each value is for the lowest structure found in which the adsorbate stays whole, counted from the clean slab and the free adsorbate, and is negative for binding. A member that reacted in every start, or in effect in its lowest structure, is missing. Reactions weren't searched for and no barrier was calculated, so a member with no remark on a lower product may be only metastable too. Members can also differ in their cell, as each one's coverage shows, and unlike surfaces in their slab's thickness and in how fully they're ended."], "members": [{"member": "H2O", "note": "0.9 per nm²; O bonded to the surface's Zn at 2.03 Å, hydrogen-bonded; the search also met a lower product of a reaction, at -1.55 eV in r²SCAN+rVV10; its class is unchecked against measurements", "r²SCAN+rVV10": -1.45, "rev-vdW-DF2": -1.26, "RPBE-D3": -1.18, "HSE06-D3": -1.36, "ωB97M-V": -1.38}, {"member": "MeOH", "note": "0.9 per nm²; O bonded to the surface's Zn at 2.02 Å, hydrogen-bonded; its class is unchecked against measurements", "r²SCAN+rVV10": -1.57, "rev-vdW-DF2": -1.4, "RPBE-D3": -1.31, "HSE06-D3": -1.5, "ωB97M-V": -1.53}, {"member": "EtOH", "note": "0.9 per nm²; O bonded to the surface's Zn at 2.01 Å, hydrogen-bonded; its class is unchecked against measurements", "r²SCAN+rVV10": -1.72, "rev-vdW-DF2": -1.5, "RPBE-D3": -1.45, "HSE06-D3": -1.65, "ωB97M-V": -1.68}, {"member": "iPrOH", "note": "0.9 per nm²; O bonded to the surface's Zn at 2.01 Å, hydrogen-bonded; its class is unchecked against measurements", "r²SCAN+rVV10": -1.82, "rev-vdW-DF2": -1.6, "RPBE-D3": -1.56, "HSE06-D3": -1.76, "ωB97M-V": -1.79}], "agreement": {"margin": 0.05, "all methods": {"on_each_member's_sign": {"agree": 4, "disagree": 0}, "on_each_pair's_order": {"agree": 6, "disagree": 0}}, "rev-vdW-DF2 against r²SCAN+rVV10": {"on_each_member's_sign": {"agree": 4, "disagree": 0}, "on_each_pair's_order": {"agree": 6, "disagree": 0}, "mean_difference": 0.2, "mean_absolute_difference_as_percent_of_the_mean_size": 12.2, "mean_absolute_difference_in_changes_between_members_as_percent_of_their_mean_size": 14.3}, "RPBE-D3 against r²SCAN+rVV10": {"on_each_member's_sign": {"agree": 4, "disagree": 0}, "on_each_pair's_order": {"agree": 6, "disagree": 0}, "mean_difference": 0.265, "mean_absolute_difference_as_percent_of_the_mean_size": 16.2, "mean_absolute_difference_in_changes_between_members_as_percent_of_their_mean_size": 3.2}, "HSE06-D3 against r²SCAN+rVV10": {"on_each_member's_sign": {"agree": 4, "disagree": 0}, "on_each_pair's_order": {"agree": 6, "disagree": 0}, "mean_difference": 0.0725, "mean_absolute_difference_as_percent_of_the_mean_size": 4.4, "mean_absolute_difference_in_changes_between_members_as_percent_of_their_mean_size": 7.1}, "ωB97M-V against r²SCAN+rVV10": {"on_each_member's_sign": {"agree": 4, "disagree": 0}, "on_each_pair's_order": {"agree": 6, "disagree": 0}, "mean_difference": 0.045, "mean_absolute_difference_as_percent_of_the_mean_size": 2.7, "mean_absolute_difference_in_changes_between_members_as_percent_of_their_mean_size": 9.5}}}]}